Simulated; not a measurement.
{"material": "amorphous Si₇₂Ta₂₈ oxynitride with 8% N", "family": "silicate, aluminate and oxynitride glasses", "design": {"Al": 0, "Mg": 0, "Sr": 0, "La": 0, "Y": 0, "Sc": 0, "Ta": 28, "Ti": 0, "nitrogen": 8}, "nominal_atomic_percent": {"Si": 23.55, "Ta": 9.16, "O": 61.91, "N": 5.38}, "method": "One small cell of this glass, which a learned potential quenched from the melt. r²SCAN in the DFT code relaxed the atoms without spin, in a cell whose volume the potential had set, and HSE06 was run on the result. A gap lies between a cell's highest filled and lowest empty levels at Γ, so tail and defect states count. The formation energy is from the elements' crystals and O₂ and N₂ molecules, with no correction. The quench is many orders of magnitude faster than any real melt's, and the glass has no hydrogen or pores, so a deposited film may be denser or lighter. This composition may crystallise, unmix or lose nitrogen when it is really melted.", "check_against_measurements": "None of these values has been checked against measurements.", "atoms_in_the_cell": {"N": 4, "O": 52, "Si": 19, "Ta": 8}, "shows_crystalline_order": false, "formation_energy_ev_per_atom": -2.772, "r2scan_gap_ev": 3.797, "hse06_gap_ev": 4.775, "relaxation": {"converged": true, "steps": 10, "energy_change_ev": -0.181, "largest_force_left_ev_per_angstrom": 0.047}, "structure_from_the_learned_potential": {"cubic_cell_side_angstrom": 10.862, "positions_angstrom": {"N": [[6.272, 8.194, 4.007], [0.903, 3.054, 0.001], [10.761, 1.523, 6.222], [8.652, 0.711, 8.548]], "O": [[10.152, 9.984, 5.523], [0.889, 7.942, 5.247], [8.705, 9.679, 0.182], [1.195, 0.202, 4.092], [9.831, 7.604, 1.608], [8.973, 7.898, 4.848], [1.794, 6.166, 7.28], [4.551, 10.301, 4.77], [3.502, 2.166, 3.428], [4.918, 3.67, 1.842], [5.741, 6.034, 2.335], [7.267, 2.273, 6.458], [0.913, 7.944, 9.106], [10.23, 5.646, 6.14], [2.575, 2.017, 9.008], [7.202, 7.889, 1.396], [3.212, 10.457, 2.44], [6.398, 4.909, 8.519], [6.237, 9.931, 9.095], [3.676, 9.246, 8.887], [5.031, 4.324, 6.203], [10.72, 5.129, 1.283], [1.392, 10.637, 8.098], [5.573, 7.385, 8.943], [2.769, 0.969, 6.016], [7.654, 5.259, 5.574], [8.65, 3.852, 7.717], [4.969, 5.507, 10.712], [0.824, 6.367, 3.224], [5.314, 8.837, 6.779], [2.336, 4.118, 2.028], [9.327, 3.524, 4.658], [2.21, 3.448, 6.72], [7.265, 1.587, 0.096], [4.704, 8.398, 1.697], [8.517, 9.535, 2.865], [3.23, 1.982, 0.763], [10.799, 2.582, 8.443], [2.66, 8.096, 3.251], [7.092, 4.296, 0.686], [2.844, 6.049, 4.963], [10.674, 5.123, 9.193], [7.248, 9.987, 5.316], [0.161, 2.956, 2.72], [2.368, 8.756, 0.55], [3.876, 5.438, 8.328], [9.229, 5.738, 3.461], [9.168, 3.291, 10.453], [1.492, 0.25, 10.621], [9.593, 1.079, 3.841], [9.982, 7.996, 7.255], [8.478, 2.717, 2.153]], "Si": [[10.587, 3.564, 9.729], [5.934, 7.639, 2.409], [0.819, 3.829, 1.52], [1.846, 7.1, 4.209], [3.183, 8.919, 1.939], [7.862, 8.913, 4.229], [5.198, 5.818, 9.145], [7.993, 2.974, 0.625], [5.188, 8.858, 8.409], [2.037, 1.784, 10.527], [8.605, 8.678, 1.476], [9.566, 2.598, 3.329], [9.188, 5.138, 4.993], [10.327, 6.257, 2.385], [10.256, 8.412, 5.719], [5.724, 9.325, 5.273], [5.684, 4.907, 1.175], [3.498, 2.979, 2.011], [10.675, 0.487, 4.888]], "Ta": [[7.673, 0.018, 9.928], [1.915, 9.451, 9.598], [3.204, 4.969, 6.576], [6.862, 4.1, 6.836], [0.13, 6.471, 7.891], [9.123, 2.061, 7.261], [3.077, 0.487, 4.146], [1.589, 1.562, 7.371]]}}, "structure_relaxed_by_dft": {"cubic_cell_side_angstrom": 10.862, "positions_angstrom": {"N": [[6.273, 8.223, 4.023], [0.856, 3.043, 0.003], [10.748, 1.485, 6.254], [8.625, 0.677, 8.595]], "O": [[10.105, 9.971, 5.427], [0.881, 7.95, 5.176], [8.642, 9.679, 0.224], [1.223, 0.226, 4.107], [9.83, 7.617, 1.613], [8.952, 7.866, 4.888], [1.791, 6.222, 7.268], [4.595, 10.363, 4.778], [3.483, 2.203, 3.413], [4.9, 3.641, 1.77], [5.664, 6.024, 2.335], [7.308, 2.229, 6.424], [0.877, 7.945, 9.174], [10.229, 5.63, 6.17], [2.53, 2.01, 9.017], [7.217, 7.827, 1.46], [3.212, 10.462, 2.479], [6.403, 4.889, 8.467], [6.18, 9.965, 9.138], [3.668, 9.187, 8.887], [5.02, 4.28, 6.193], [10.686, 5.134, 1.264], [1.451, 10.614, 8.08], [5.632, 7.395, 8.943], [2.788, 1.034, 6.023], [7.666, 5.23, 5.571], [8.644, 3.79, 7.721], [4.986, 5.512, 10.674], [0.864, 6.37, 3.154], [5.311, 8.852, 6.787], [2.33, 4.146, 1.977], [9.357, 3.527, 4.665], [2.231, 3.489, 6.743], [7.245, 1.591, 0.129], [4.738, 8.442, 1.71], [8.502, 9.518, 2.9], [3.161, 1.953, 0.776], [10.767, 2.523, 8.461], [2.72, 8.095, 3.264], [7.093, 4.324, 0.708], [2.824, 6.034, 4.953], [10.673, 5.099, 9.162], [7.259, 9.977, 5.364], [0.183, 2.98, 2.716], [2.423, 8.774, 0.546], [3.902, 5.499, 8.271], [9.266, 5.742, 3.478], [9.131, 3.288, 10.431], [1.464, 0.224, 10.603], [9.618, 1.098, 3.832], [10.066, 8.032, 7.239], [8.49, 2.736, 2.159]], "Si": [[10.554, 3.553, 9.712], [5.921, 7.625, 2.442], [0.804, 3.852, 1.499], [1.854, 7.095, 4.181], [3.213, 8.931, 1.948], [7.866, 8.909, 4.27], [5.238, 5.826, 9.107], [7.985, 2.988, 0.644], [5.194, 8.858, 8.417], [1.984, 1.767, 10.526], [8.588, 8.669, 1.512], [9.593, 2.623, 3.327], [9.217, 5.136, 5.007], [10.331, 6.269, 2.375], [10.269, 8.408, 5.692], [5.727, 9.346, 5.285], [5.663, 4.916, 1.156], [3.466, 2.988, 1.975], [10.687, 0.49, 4.883]], "Ta": [[7.629, 0.025, 9.969], [1.926, 9.441, 9.605], [3.236, 4.972, 6.553], [6.872, 4.06, 6.798], [0.161, 6.493, 7.906], [9.095, 2.007, 7.281], [3.099, 0.526, 4.152], [1.586, 1.539, 7.377]]}}, "run_times": ["a learned potential's quench at 7 K/ps in LAMMPS, 4 melts to a run, 4 runs (397 to 401 atoms): 2,988 to 3,151 s each on 4 vCPUs (Intel Xeon).", "a learned potential's quench of 6 small cells in LAMMPS (80 atoms): 145 s on 4 vCPUs (AMD EPYC).", "r²SCAN relaxation, 6 runs (80 to 83 atoms): 34 to 46 s each on 16 vCPUs (AMD EPYC).", "r²SCAN single point, 6 runs (80 to 83 atoms): 5 to 12 s each on 16 vCPUs (AMD EPYC, Intel Xeon).", "HSE06 single point, 6 runs (80 to 83 atoms): 14 to 42 s each on 16 vCPUs (AMD EPYC, Intel Xeon)."]}